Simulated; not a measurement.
{"material": "amorphous As₃₇Ga₈Te₅₅", "family": "chalcogenide glasses", "design": {"Ge": 0, "As": 37, "Sb": 0, "Si": 0, "Ga": 8, "chalcogens": {"Te": 100}}, "nominal_atomic_percent": {"As": 37, "Ga": 8, "Te": 55.0}, "method": "One small cell of this glass, which a learned potential quenched from the melt. r²SCAN-D3 in the DFT code relaxed the atoms without spin, in a cell whose volume the potential had set, and HSE06 was run on the result. A gap lies between a cell's highest filled and lowest empty levels at Γ. The gap without tail states leaves about four orbitals per hundred atoms out of each band. The formation energy is from the elements' crystals, with no correction. The quench is many orders of magnitude faster than any real melt's, and the glass has no hydrogen or pores, so a deposited film may be denser or lighter. This composition may crystallise or unmix when it is really melted. In tests r²SCAN-D3 lowered the potential's resting cells by 20 to 75 meV/atom, so the potential's structures are approximate.", "check_against_measurements": "None of these values has been checked against measurements.", "atoms_in_the_cell": {"As": 29, "Ga": 7, "Te": 44}, "shows_crystalline_order": false, "formation_energy_ev_per_atom": 0.027, "r2scan_gap_ev": 0.587, "r2scan_gap_without_tail_states_ev": 1.049, "hse06_gap_ev": 0.904, "hse06_gap_without_tail_states_ev": 1.415, "relaxation": {"converged": true, "steps": 36, "energy_change_ev": -2.623, "largest_force_left_ev_per_angstrom": 0.053}, "structure_from_the_learned_potential": {"cubic_cell_side_angstrom": 13.736, "positions_angstrom": {"As": [[1.872, 3.83, 4.157], [5.795, 9.979, 13.385], [4.412, 6.791, 5.815], [10.124, 2.358, 2.836], [5.765, 10.151, 7.785], [5.71, 8.531, 9.822], [3.823, 13.069, 12.955], [12.7, 1.714, 4.706], [5.845, 0.796, 13.019], [6.697, 0.728, 2.302], [13.102, 9.555, 6.072], [9.939, 4.609, 4.094], [8.816, 11.99, 7.509], [12.141, 8.659, 2.756], [10.318, 0.666, 12.403], [3.949, 12.643, 1.694], [8.219, 9.61, 7.769], [1.988, 7.132, 6.082], [11.277, 12.127, 11.768], [1.8, 9.569, 5.538], [0.839, 7.834, 11.645], [9.697, 8.207, 2.877], [9.784, 5.893, 1.973], [11.9, 5.456, 12.283], [12.615, 7.42, 4.873], [1.359, 1.806, 7.487], [12.081, 7.895, 11.79], [1.508, 5.438, 12.251], [4.775, 0.282, 7.576]], "Ga": [[6.792, 13.506, 4.657], [9.547, 4.205, 9.831], [0.42, 11.171, 0.131], [3.157, 2.121, 10.751], [5.863, 3.35, 5.014], [11.226, 0.704, 8.431], [12.093, 3.056, 1.486]], "Te": [[12.258, 10.962, 4.033], [2.35, 7.582, 8.65], [0.699, 2.186, 2.397], [8.189, 2.649, 1.152], [8.252, 12.216, 1.493], [4.116, 4.337, 6.72], [11.553, 11.549, 0.595], [0.444, 13.659, 5.919], [2.084, 4.39, 9.913], [2.284, 10.302, 8.027], [1.088, 8.657, 0.366], [7.408, 5.332, 4.279], [6.853, 7.594, 0.127], [11.326, 11.866, 8.23], [9.298, 8.951, 0.265], [5.81, 5.728, 10.437], [10.185, 7.322, 5.748], [11.528, 7.728, 9.216], [13.481, 4.036, 5.721], [10.385, 1.846, 6.246], [2.52, 0.004, 9.188], [8.142, 9.357, 10.385], [13.29, 1.928, 9.407], [7.701, 5.331, 8.359], [7.626, 12.642, 12.511], [9.256, 1.499, 10.033], [4.478, 6.547, 3.175], [4.023, 5.877, 12.954], [0.177, 12.241, 11.508], [7.271, 1.648, 6.5], [1.421, 12.32, 2.267], [2.412, 1.515, 13.164], [4.586, 2.362, 2.966], [12.435, 2.141, 12.778], [5.973, 12.36, 9.245], [5.771, 2.194, 10.775], [4.012, 9.669, 11.492], [9.312, 5.177, 12.238], [11.967, 4.974, 9.012], [4.472, 12.544, 5.432], [4.43, 10.073, 1.871], [8.732, 11.772, 4.87], [1.769, 6.042, 2.695], [12.363, 5.71, 1.284]]}}, "structure_relaxed_by_dft": {"cubic_cell_side_angstrom": 13.736, "positions_angstrom": {"As": [[1.986, 3.962, 4.07], [5.69, 9.9, 0.209], [4.615, 7.011, 5.646], [10.049, 2.483, 2.685], [5.74, 9.519, 8.357], [6.301, 8.413, 10.52], [3.838, 12.926, 12.959], [12.778, 1.777, 4.515], [5.932, 0.569, 12.877], [6.493, 0.756, 2.238], [13.32, 9.629, 6.176], [10.126, 4.633, 3.932], [8.521, 11.737, 7.223], [12.122, 8.895, 2.881], [10.338, 0.845, 12.462], [3.901, 12.604, 1.726], [8.139, 9.279, 7.541], [2.183, 7.355, 6.019], [11.133, 12.234, 11.848], [2.036, 9.849, 5.902], [0.771, 7.806, 11.568], [9.766, 8.32, 3.367], [9.739, 6.145, 2.038], [11.918, 5.418, 12.121], [12.87, 7.551, 4.862], [1.247, 1.837, 7.438], [12.082, 7.901, 11.824], [1.433, 5.405, 12.223], [4.761, 13.611, 7.737]], "Ga": [[6.754, 13.553, 4.599], [9.578, 4.357, 9.811], [0.283, 11.303, 0.105], [3.148, 1.997, 10.73], [5.915, 3.415, 4.831], [10.837, 0.745, 8.148], [11.952, 3.194, 1.268]], "Te": [[12.169, 11.133, 4.324], [2.361, 7.364, 8.684], [0.501, 2.288, 2.365], [8.005, 2.676, 1.13], [7.887, 11.68, 1.296], [4.083, 4.554, 6.415], [11.51, 11.905, 0.746], [0.556, 13.718, 5.752], [2.055, 4.289, 9.883], [2.098, 10.19, 8.546], [1.254, 8.828, 0.203], [7.638, 5.351, 4.461], [7.083, 7.732, 0.483], [10.993, 11.894, 8.069], [9.429, 9.461, 0.496], [5.981, 5.753, 10.212], [10.47, 7.495, 5.911], [11.749, 7.945, 9.149], [13.624, 4.021, 5.696], [9.825, 2.251, 6.273], [2.377, 13.639, 9.016], [9.138, 8.814, 9.902], [12.939, 1.968, 9.118], [7.759, 5.233, 8.188], [7.669, 12.38, 12.233], [9.313, 1.642, 10.128], [4.571, 6.62, 3.012], [3.898, 6.223, 12.897], [0.002, 12.217, 11.41], [7.105, 1.647, 6.54], [1.346, 12.33, 2.269], [2.641, 1.5, 13.222], [4.524, 2.35, 2.901], [12.553, 2.163, 12.684], [5.756, 11.916, 9.578], [5.726, 1.732, 10.445], [3.987, 8.798, 11.916], [9.293, 5.344, 12.209], [12.051, 4.969, 9.012], [4.599, 12.256, 5.524], [4.104, 9.981, 2.24], [8.71, 11.831, 4.554], [1.806, 6.234, 2.757], [12.251, 5.891, 1.125]]}}, "run_times": ["a learned potential's quench at 0.5 K/ps in LAMMPS, 4 melts to a run, 4 runs (400 atoms): 5,385 to 5,628 s each on 4 vCPUs (AMD EPYC, Intel Xeon).", "a learned potential's quench of 6 small cells in LAMMPS (80 atoms): 186 s on 4 vCPUs (Intel Xeon).", "r²SCAN-D3 relaxation, 6 runs (80 atoms): 170 to 1,170 s each on 16 vCPUs (AMD EPYC).", "r²SCAN-D3 single point, 6 runs (80 atoms): 10 to 23 s each on 16 vCPUs (AMD EPYC).", "HSE06 single point, 6 runs (80 atoms): 28 to 42 s each on 16 vCPUs (AMD EPYC)."]}